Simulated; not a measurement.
{"series": "Cu clusters on fluorinated α-Al₂O₃(0001), with 15.3 bridging F per nm²", "what_changes": "the number of atoms", "about": "These values are gathered from the members' own records, and the series may have further members that aren't given here. A pair of members is compared in the methods that have both. The methods disagree on it if two put it in opposite orders, each by more than any stated margin, and it's otherwise too close to tell if one is within that margin. Signs are counted likewise. A percentage is null where the mean size is within the margin. Agreement between methods doesn't show that they're right.", "quantities": [{"quantity": "heaped less flat, for the whole cluster (positive if flat is lower), in eV", "methods_and_checks": ["Slab DFT in our DFT code, on the lowest flat and heaped clusters that a search with learned potentials and DFT found. Each semilocal method relaxed those, and any hybrid's or VASP's values are single points. A positive binding is a gain. One that breaks or much stretches a bond of the slab counts as reacted, and is used only where no other was found, or where most clusters react. A cluster is heaped if an atom sits on top of others, or stands over 1.2 Å above one and clearly further from the slab, so an upright one counts. Any other is called flat, and can be tilted, puckered or even three-dimensional. Either may be a saddle. This method missed our own marks against measurements. In r²SCAN+rVV10, dimers' binding on metals had a median error of 47% (0.09 eV; always guessing the measured median gives 34%), too strong in 6 of 14, with the right sign in 10 of 11 changes over 0.1 eV. Lone atoms' binding, nearly all on metals, had a median error of 26% (0.53 eV; always guessing the measured median gives 15%), too strong in 21 of 26, with the right sign in 48 of 62 changes over 0.1 eV. Whether the flat cluster of six is the lower gave the observed wetting in 50 of 59 pairs, and wrongly said 'wets' in 9 and 'does not wet' in 0, while guessing that metals alone are wetted gets 50. No nitride, silica or passivated face was among these. The search can miss a form's lowest cluster, and the slab, its mesh or a sheet's cell can be too small. A search of twice the effort from another seed, on 25 random pairs whose surface mostly stays intact, ended over 0.1 eV lower for 8 of 129 structures and as much higher for 1 (by at most 1.2 eV, or 11% of that one's binding against free atoms). It found 6 forms that the first hadn't, and missed 3. With a denser mesh (and a metal one layer thicker) or a wider sheet, the binding per atom of 12 clusters of four against free atoms moved by at most 0.09 eV (2%). Heaped less flat moved by at most 0.11 eV (10% of its mean size), but for one case whose new search missed the lowest heap, by 2.0 eV."], "members": [{"member": "2 atoms", "r²SCAN+rVV10": -0.16, "PBEsol": -0.11, "rev-vdW-DF2": -0.05, "HSE06+D3(BJ)": -0.02}, {"member": "3 atoms", "r²SCAN+rVV10": -0.2, "PBEsol": -0.17, "rev-vdW-DF2": -0.1}, {"member": "4 atoms", "r²SCAN+rVV10": -0.12, "PBEsol": -0.1, "rev-vdW-DF2": -0.05, "HSE06+D3(BJ)": -0.02}, {"member": "5 atoms", "note": "Its own record lists doubts.", "r²SCAN+rVV10": -0.05, "PBEsol": -0.07, "rev-vdW-DF2": 0.18}, {"member": "6 atoms", "note": "Its own record lists doubts.", "r²SCAN+rVV10": -0.06, "PBEsol": -0.05, "rev-vdW-DF2": 0.24, "HSE06+D3(BJ)": 0.29}], "agreement": {"margin": 0.05, "all methods": {"on_each_member's_sign": {"agree": 1, "disagree": 2, "too_close_to_tell": 2}, "on_each_pair's_order": {"agree": 3, "disagree": 0, "too_close_to_tell": 7}}, "PBEsol against r²SCAN+rVV10": {"on_each_member's_sign": {"agree": 3, "disagree": 0, "too_close_to_tell": 2}, "on_each_pair's_order": {"agree": 4, "disagree": 0, "too_close_to_tell": 6}, "mean_difference": 0.018, "mean_absolute_difference_as_percent_of_the_mean_size": 22.0, "mean_absolute_difference_in_changes_between_members_as_percent_of_their_mean_size": 40.0}, "rev-vdW-DF2 against r²SCAN+rVV10": {"on_each_member's_sign": {"agree": 1, "disagree": 1, "too_close_to_tell": 3}, "on_each_pair's_order": {"agree": 6, "disagree": 0, "too_close_to_tell": 4}, "mean_difference": 0.162, "mean_absolute_difference_as_percent_of_the_mean_size": 137.3, "mean_absolute_difference_in_changes_between_members_as_percent_of_their_mean_size": 147.5}, "HSE06+D3(BJ) against r²SCAN+rVV10": {"on_each_member's_sign": {"agree": 0, "disagree": 1, "too_close_to_tell": 2}, "on_each_pair's_order": {"agree": 2, "disagree": 0, "too_close_to_tell": 1}, "mean_difference": 0.197, "mean_absolute_difference_as_percent_of_the_mean_size": 173.5, "mean_absolute_difference_in_changes_between_members_as_percent_of_their_mean_size": 250.0}}}, {"quantity": "binding of the last atom, against a lone adatom, in eV", "methods_and_checks": ["Slab DFT in our DFT code, on the lowest flat and heaped clusters that a search with learned potentials and DFT found. Each semilocal method relaxed those, and any hybrid's or VASP's values are single points. A positive binding is a gain. One that breaks or much stretches a bond of the slab counts as reacted, and is used only where no other was found, or where most clusters react. A cluster is heaped if an atom sits on top of others, or stands over 1.2 Å above one and clearly further from the slab, so an upright one counts. Any other is called flat, and can be tilted, puckered or even three-dimensional. Either may be a saddle. This method missed our own marks against measurements. In r²SCAN+rVV10, dimers' binding on metals had a median error of 47% (0.09 eV; always guessing the measured median gives 34%), too strong in 6 of 14, with the right sign in 10 of 11 changes over 0.1 eV. Lone atoms' binding, nearly all on metals, had a median error of 26% (0.53 eV; always guessing the measured median gives 15%), too strong in 21 of 26, with the right sign in 48 of 62 changes over 0.1 eV. Whether the flat cluster of six is the lower gave the observed wetting in 50 of 59 pairs, and wrongly said 'wets' in 9 and 'does not wet' in 0, while guessing that metals alone are wetted gets 50. No nitride, silica or passivated face was among these. The search can miss a form's lowest cluster, and the slab, its mesh or a sheet's cell can be too small. A search of twice the effort from another seed, on 25 random pairs whose surface mostly stays intact, ended over 0.1 eV lower for 8 of 129 structures and as much higher for 1 (by at most 1.2 eV, or 11% of that one's binding against free atoms). It found 6 forms that the first hadn't, and missed 3. With a denser mesh (and a metal one layer thicker) or a wider sheet, the binding per atom of 12 clusters of four against free atoms moved by at most 0.09 eV (2%). Heaped less flat moved by at most 0.11 eV (10% of its mean size), but for one case whose new search missed the lowest heap, by 2.0 eV."], "members": [{"member": "2 atoms", "r²SCAN+rVV10": 2.37, "PBEsol": 2.55, "rev-vdW-DF2": 2.23, "HSE06+D3(BJ)": 1.8}, {"member": "3 atoms", "r²SCAN+rVV10": 1.72, "PBEsol": 1.76, "rev-vdW-DF2": 1.37}, {"member": "4 atoms", "r²SCAN+rVV10": 2.67, "PBEsol": 2.87, "rev-vdW-DF2": 2.54}, {"member": "5 atoms", "note": "Its own record lists doubts.", "r²SCAN+rVV10": 2.39, "PBEsol": 2.49, "rev-vdW-DF2": 2.12}, {"member": "6 atoms", "note": "Its own record lists doubts.", "r²SCAN+rVV10": 3.0, "PBEsol": 3.14, "rev-vdW-DF2": 2.81}], "agreement": {"margin": 0.05, "all methods": {"on_each_member's_sign": {"agree": 5, "disagree": 0}, "on_each_pair's_order": {"agree": 9, "disagree": 0, "too_close_to_tell": 1}}, "PBEsol against r²SCAN+rVV10": {"on_each_member's_sign": {"agree": 5, "disagree": 0}, "on_each_pair's_order": {"agree": 9, "disagree": 0, "too_close_to_tell": 1}, "mean_difference": 0.132, "mean_absolute_difference_as_percent_of_the_mean_size": 5.4, "mean_absolute_difference_in_changes_between_members_as_percent_of_their_mean_size": 14.0}, "rev-vdW-DF2 against r²SCAN+rVV10": {"on_each_member's_sign": {"agree": 5, "disagree": 0}, "on_each_pair's_order": {"agree": 9, "disagree": 0, "too_close_to_tell": 1}, "mean_difference": -0.216, "mean_absolute_difference_as_percent_of_the_mean_size": 8.9, "mean_absolute_difference_in_changes_between_members_as_percent_of_their_mean_size": 19.9}}}, {"quantity": "energy per atom over the bulk metal, in eV", "methods_and_checks": ["Slab DFT in our DFT code, on the lowest flat and heaped clusters that a search with learned potentials and DFT found. Each semilocal method relaxed those, and any hybrid's or VASP's values are single points. A positive binding is a gain. One that breaks or much stretches a bond of the slab counts as reacted, and is used only where no other was found, or where most clusters react. A cluster is heaped if an atom sits on top of others, or stands over 1.2 Å above one and clearly further from the slab, so an upright one counts. Any other is called flat, and can be tilted, puckered or even three-dimensional. Either may be a saddle. This method missed our own marks against measurements. In r²SCAN+rVV10, dimers' binding on metals had a median error of 47% (0.09 eV; always guessing the measured median gives 34%), too strong in 6 of 14, with the right sign in 10 of 11 changes over 0.1 eV. Lone atoms' binding, nearly all on metals, had a median error of 26% (0.53 eV; always guessing the measured median gives 15%), too strong in 21 of 26, with the right sign in 48 of 62 changes over 0.1 eV. Whether the flat cluster of six is the lower gave the observed wetting in 50 of 59 pairs, and wrongly said 'wets' in 9 and 'does not wet' in 0, while guessing that metals alone are wetted gets 50. No nitride, silica or passivated face was among these. The search can miss a form's lowest cluster, and the slab, its mesh or a sheet's cell can be too small. A search of twice the effort from another seed, on 25 random pairs whose surface mostly stays intact, ended over 0.1 eV lower for 8 of 129 structures and as much higher for 1 (by at most 1.2 eV, or 11% of that one's binding against free atoms). It found 6 forms that the first hadn't, and missed 3. With a denser mesh (and a metal one layer thicker) or a wider sheet, the binding per atom of 12 clusters of four against free atoms moved by at most 0.09 eV (2%). Heaped less flat moved by at most 0.11 eV (10% of its mean size), but for one case whose new search missed the lowest heap, by 2.0 eV."], "members": [{"member": "2 atoms", "r²SCAN+rVV10": 2.81, "PBEsol": 2.78, "rev-vdW-DF2": 2.38}, {"member": "3 atoms", "r²SCAN+rVV10": 2.63, "PBEsol": 2.62, "rev-vdW-DF2": 2.29}, {"member": "4 atoms", "r²SCAN+rVV10": 2.31, "PBEsol": 2.26, "rev-vdW-DF2": 1.96}, {"member": "5 atoms", "note": "Its own record lists doubts.", "r²SCAN+rVV10": 2.16, "PBEsol": 2.12, "rev-vdW-DF2": 1.84}, {"member": "6 atoms", "note": "Its own record lists doubts.", "r²SCAN+rVV10": 1.97, "PBEsol": 1.92, "rev-vdW-DF2": 1.65}], "agreement": {"margin": 0.04, "all methods": {"on_each_member's_sign": {"agree": 5, "disagree": 0}, "on_each_pair's_order": {"agree": 10, "disagree": 0}}, "PBEsol against r²SCAN+rVV10": {"on_each_member's_sign": {"agree": 5, "disagree": 0}, "on_each_pair's_order": {"agree": 10, "disagree": 0}, "mean_difference": -0.036, "mean_absolute_difference_as_percent_of_the_mean_size": 1.5, "mean_absolute_difference_in_changes_between_members_as_percent_of_their_mean_size": 4.7}, "rev-vdW-DF2 against r²SCAN+rVV10": {"on_each_member's_sign": {"agree": 5, "disagree": 0}, "on_each_pair's_order": {"agree": 10, "disagree": 0}, "mean_difference": -0.352, "mean_absolute_difference_as_percent_of_the_mean_size": 14.8, "mean_absolute_difference_in_changes_between_members_as_percent_of_their_mean_size": 11.6}}}]}